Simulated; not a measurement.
{"material": "P4₂/mnm MgF₂(100) on Pnma SnSe(100)", "family": "junctions of semiconductors and insulators", "design": {"substrate": "SnSe", "film": "MgF2", "fit": 1}, "method": "One abrupt interface between two stoichiometric slabs in vacuum, at 0 K, with the film strained to the substrate. Indices are on the axes of each space group's standard setting. Each crystal was relaxed beforehand in r²SCAN+rVV10 in VASP. The learned potential PET-MAD ranked its faces and endings, and with D3 chose the arrangement, and but for magnetic metals and some other magnets set the film's thinning and inner displacements and each slab's far face, which DFT holds as they are. r²SCAN+rVV10 in our DFT code (PAW, 480 eV, dipole correction) relaxed up to 6 Å on each side of the interface, and the same atoms of each slab alone, for up to three pairs of endings. The values are those of the pair with the highest work of separation less the cost of its two cuts, which is the potential's less what the bare slabs gain in DFT. Band edges are those of the unstrained bulk crystals in HSE06, plus any spin–orbit shift from r²SCAN in VASP, lined up by the atoms' potentials in each slab's middle, and followed to the interface along any field there.", "check_against_measurements": {"summary": "The valence offsets were compared with published measurements on 103 pairs, whatever face was measured, and the conduction offsets on 40, many of them derived from measured gaps. They were 0.91 and 0.93 eV off (root mean square). Half of the valence offsets were within 0.38 eV, but 19 missed by over 1 eV, and the worst by 3.9 eV. Sorted afterwards, those with a face that is said to be made neutral by a partly filled plane, or with a warning of a field, did no better than predicting no change, and those with a gap of over 6 eV were about 1.2 eV off. The work and the dipole are unchecked. About a fifth of the library was added after this comparison: most of its magnets, ordered alloys and semimetals, every crystal of over 24 atoms, and those with Pr, Nd or a noble gas.", "properties": {"valence offset": {"bar": "missed, with a mean error in a change of 0.92 eV, against a bar of 0.35 and 1.76 for predicting no change", "least_change_taken_as_resolved": "0.95 eV"}, "conduction offset": {"bar": "missed, with a mean error in a change of 0.70 eV, against a bar of 0.35 and 1.42 for predicting no change", "least_change_taken_as_resolved": "0.95 eV"}}}, "warnings": ["Nothing tests how far the two crystals would react in time, or whether this interface could be grown. Other faces, endings or oxygen contents can give very different values."], "substrate": {"formula": "SnSe", "space_group": "Pnma", "lattice_lengths_A": [11.486, 4.112, 4.608], "face": "(100)", "cells_in_the_ending": 1, "outer_planes_before_relaxing": "Sn, Se at 0.3 Å, Se at 2.7 Å", "on_the_relaxed_bare_face": "each element's outermost atom lies at a depth of 0.0 Å for Sn and 0.3 Å for Se", "hse06_gap_eV": 0.98, "r2scan_rvv10_gap_without_spin_orbit_coupling_eV": 0.84, "spin_orbit_coupling_included": true, "bare_ionisation_energy_eV": 4.73, "bare_electron_affinity_eV": 3.75}, "film": {"formula": "MgF2", "space_group": "P4_2/mnm", "lattice_lengths_A": [4.586, 4.586, 3.027], "face": "(100)", "cells_in_the_ending": 1, "outer_planes_before_relaxing": "F, Mg at 0.9 Å, F at 1.8 Å, F at 2.3 Å", "on_the_relaxed_bare_face": "each element's outermost atom lies at a depth of 0.0 Å for F and 0.9 Å for Mg", "note": "The lattice lengths are the unstrained crystal's, and the bare levels the strained film's.", "hse06_gap_eV": 9.63, "r2scan_rvv10_gap_without_spin_orbit_coupling_eV": 8.14, "spin_orbit_coupling_included": false, "bare_ionisation_energy_eV": 11.52, "bare_electron_affinity_eV": 1.89}, "fit": "4 cells of MgF₂(100) on 3 of SnSe(100), with [010] along [001], in 56.8 Å² and 144 atoms; the film is strained by +1.9% and +0.5% in the plane and −1.1% along its normal", "values": {"valence_offset_eV": -6.94, "conduction_offset_eV": 1.71, "work_of_separation_J_per_m2": 0.23, "shortest_distance_across_A": 2.99, "interface_dipole_eV": -0.15, "alignment": "straddling (type I), with the lower conduction edge in SnSe and the higher valence edge in SnSe"}, "standard_errors": {}, "definitions": {"valence_offset_eV": "The film's valence edge less the substrate's.", "conduction_offset_eV": "The film's conduction edge less the substrate's.", "work_of_separation_J_per_m2": "The energy to part the interface into two relaxed slabs, with the film still strained.", "shortest_distance_across_A": "The shortest distance between an atom of the substrate and one of the film.", "interface_dipole_eV": "How far joining raises the film's levels against the substrate's, from where a common vacuum level puts them."}, "search": ["the learned potential PET-MAD, with D3's dispersion, relaxed 32 placings, and has a work of separation of 0.28 J/m² for this one", "SnSe ends, before relaxing and in one cell of its face, in Sn, Se at 0.3 Å, Se at 2.7 Å", "MgF₂ ends, before relaxing and in one cell of its face, in F, Mg at 0.9 Å, F at 1.8 Å, F at 2.3 Å"], "other_endings": [], "bonding": "shortest distance across 2.99 Å (F–Sn, the film's atom first); contacts within 1.17 times their covalent radii and 0.7 Å of both atoms' shortest: none", "structure": {"cell_A": [[0.0, 4.608, 0.0], [-12.337, 0.0, 0.0], [0.0, 0.0, 56.0]], "symbols": "Sn Se Se Sn Sn Se Se Sn Sn Se Se Sn Sn Se Se Sn Sn Se Se Sn Sn Se Se Sn Sn Se Se Sn Sn Se Se Sn Sn Se Se Sn Sn Se Se Sn Sn Se Se Sn Sn Se Se Sn F Mg F F Mg F F Mg F F Mg F F Mg F F Mg F F Mg F F Mg F F Mg F F Mg F F Mg F F Mg F F Mg F F Mg F F Mg F F Mg F F Mg F F Mg F F Mg F F Mg F F Mg F F Mg F F Mg F F Mg F F Mg F F Mg F F Mg F F Mg F F Mg F F Mg F F Mg F F Mg F", "substrate_atoms": 48, "positions_from_the_learned_potential_A": [[-5.16, 4.13, 7.47], [-7.21, 2.27, 7.78], [-5.16, 4.58, 10.18], [-7.21, 1.81, 10.48], [-5.14, 2.87, 13.24], [-7.2, 0.09, 13.57], [-5.14, 2.39, 15.96], [-7.2, 0.56, 16.3], [-5.14, 4.04, 18.98], [-7.2, 2.22, 19.32], [-5.14, 4.52, 21.7], [-7.2, 1.74, 22.04], [-5.1, 2.82, 24.8], [-7.16, 0.05, 25.1], [-5.11, 2.36, 27.49], [-7.16, 0.5, 27.82], [-1.04, 4.13, 7.47], [-3.1, 2.27, 7.78], [-1.05, 4.58, 10.18], [-3.1, 1.81, 10.48], [-1.03, 2.87, 13.24], [-3.08, 0.09, 13.57], [-1.03, 2.39, 15.96], [-3.08, 0.56, 16.3], [-1.03, 4.04, 18.98], [-3.08, 2.22, 19.32], [-1.03, 4.52, 21.7], [-3.08, 1.74, 22.04], [-0.99, 2.83, 24.8], [-3.05, 0.05, 25.07], [-1.0, 2.35, 27.51], [-3.05, 0.51, 27.8], [-9.27, 4.13, 7.47], [-11.32, 2.27, 7.78], [-9.27, 4.58, 10.18], [-11.33, 1.81, 10.48], [-9.25, 2.87, 13.24], [-11.31, 0.09, 13.57], [-9.25, 2.39, 15.96], [-11.31, 0.56, 16.3], [-9.25, 4.04, 18.98], [-11.31, 2.22, 19.32], [-9.25, 4.52, 21.7], [-11.31, 1.74, 22.04], [-9.22, 2.82, 24.81], [-11.27, 0.06, 25.06], [-9.22, 2.35, 27.5], [-11.27, 0.5, 27.79], [-3.87, 3.77, 48.53], [-5.41, 4.36, 47.56], [-3.87, 0.82, 46.71], [-5.41, 3.06, 46.12], [-3.87, 2.12, 45.24], [-5.41, 1.2, 44.36], [-3.86, 3.51, 43.85], [-5.41, 4.42, 42.95], [-3.87, 0.72, 42.06], [-5.41, 3.02, 41.58], [-3.87, 2.12, 40.69], [-5.41, 1.21, 39.79], [-3.86, 3.52, 39.31], [-5.41, 4.42, 38.42], [-3.87, 0.72, 37.52], [-5.41, 3.02, 37.04], [-3.87, 2.12, 36.15], [-5.41, 1.21, 35.23], [-3.86, 3.48, 34.72], [-5.41, 4.42, 33.87], [-3.87, 0.75, 32.97], [-5.41, 3.13, 32.37], [-3.88, 2.06, 31.57], [-5.42, 1.42, 30.6], [-6.95, 3.77, 48.53], [-8.49, 4.36, 47.56], [-6.95, 0.82, 46.71], [-8.49, 3.06, 46.12], [-6.95, 2.12, 45.24], [-8.49, 1.2, 44.36], [-6.95, 3.51, 43.85], [-8.49, 4.42, 42.95], [-6.95, 0.72, 42.06], [-8.49, 3.02, 41.58], [-6.95, 2.12, 40.69], [-8.49, 1.21, 39.79], [-6.95, 3.52, 39.31], [-8.49, 4.42, 38.42], [-6.95, 0.72, 37.52], [-8.49, 3.02, 37.04], [-6.95, 2.12, 36.15], [-8.49, 1.21, 35.23], [-6.95, 3.48, 34.72], [-8.49, 4.42, 33.87], [-6.95, 0.75, 32.98], [-8.49, 3.13, 32.37], [-6.95, 2.06, 31.58], [-8.48, 1.43, 30.59], [-10.03, 3.77, 48.53], [-11.58, 4.36, 47.56], [-10.03, 0.82, 46.71], [-11.58, 3.06, 46.12], [-10.03, 2.12, 45.24], [-11.58, 1.2, 44.36], [-10.03, 3.51, 43.85], [-11.58, 4.42, 42.95], [-10.03, 0.72, 42.06], [-11.58, 3.02, 41.58], [-10.03, 2.12, 40.69], [-11.58, 1.21, 39.79], [-10.03, 3.52, 39.31], [-11.58, 4.42, 38.42], [-10.03, 0.72, 37.52], [-11.58, 3.02, 37.04], [-10.03, 2.12, 36.15], [-11.58, 1.21, 35.23], [-10.04, 3.49, 34.71], [-11.58, 4.42, 33.86], [-10.04, 0.74, 32.96], [-11.58, 3.13, 32.37], [-10.03, 2.07, 31.55], [-11.57, 1.49, 30.55], [-0.78, 3.77, 48.53], [-2.32, 4.36, 47.56], [-0.78, 0.82, 46.71], [-2.32, 3.06, 46.12], [-0.78, 2.12, 45.24], [-2.32, 1.2, 44.36], [-0.78, 3.51, 43.85], [-2.32, 4.42, 42.95], [-0.78, 0.72, 42.06], [-2.32, 3.02, 41.58], [-0.78, 2.12, 40.69], [-2.32, 1.21, 39.79], [-0.78, 3.52, 39.31], [-2.32, 4.42, 38.42], [-0.78, 0.72, 37.52], [-2.32, 3.02, 37.04], [-0.78, 2.12, 36.15], [-2.32, 1.21, 35.23], [-0.78, 3.49, 34.71], [-2.32, 4.42, 33.87], [-0.78, 0.75, 32.95], [-2.33, 3.13, 32.36], [-0.79, 2.08, 31.54], [-2.34, 1.47, 30.56]], "relaxed_positions_A": [[-5.16, 4.13, 7.47], [-7.21, 2.27, 7.78], [-5.16, 4.58, 10.18], [-7.21, 1.81, 10.48], [-5.14, 2.87, 13.24], [-7.2, 0.09, 13.57], [-5.14, 2.39, 15.96], [-7.2, 0.56, 16.3], [-5.14, 4.04, 18.98], [-7.2, 2.22, 19.32], [-5.14, 4.52, 21.7], [-7.2, 1.74, 22.04], [-5.13, 2.77, 24.78], [-7.19, -0.0, 25.09], [-5.13, 2.28, 27.48], [-7.19, 0.43, 27.77], [-1.04, 4.13, 7.47], [-3.1, 2.27, 7.78], [-1.05, 4.58, 10.18], [-3.1, 1.81, 10.48], [-1.03, 2.87, 13.24], [-3.08, 0.09, 13.57], [-1.03, 2.39, 15.96], [-3.08, 0.56, 16.3], [-1.03, 4.04, 18.98], [-3.08, 2.22, 19.32], [-1.03, 4.52, 21.7], [-3.08, 1.74, 22.04], [-1.02, 2.76, 24.8], [-3.07, -0.0, 25.08], [-1.02, 2.27, 27.51], [-3.08, 0.42, 27.77], [-9.27, 4.13, 7.47], [-11.32, 2.27, 7.78], [-9.27, 4.58, 10.18], [-11.33, 1.81, 10.48], [-9.25, 2.87, 13.24], [-11.31, 0.09, 13.57], [-9.25, 2.39, 15.96], [-11.31, 0.56, 16.3], [-9.25, 4.04, 18.98], [-11.31, 2.22, 19.32], [-9.25, 4.52, 21.7], [-11.31, 1.74, 22.04], [-9.25, 2.76, 24.79], [-11.31, 0.0, 25.07], [-9.25, 2.28, 27.5], [-11.3, 0.41, 27.76], [-3.87, 3.82, 48.46], [-5.41, 4.41, 47.49], [-3.87, 0.87, 46.64], [-5.41, 3.11, 46.05], [-3.87, 2.17, 45.17], [-5.41, 1.25, 44.29], [-3.87, 3.56, 43.78], [-5.41, 4.47, 42.89], [-3.87, 0.77, 42.0], [-5.41, 3.07, 41.51], [-3.87, 2.17, 40.62], [-5.41, 1.27, 39.73], [-3.87, 3.57, 39.24], [-5.41, 4.47, 38.35], [-3.87, 0.77, 37.46], [-5.41, 3.07, 36.98], [-3.87, 2.17, 36.08], [-5.41, 1.25, 35.2], [-3.86, 3.54, 34.67], [-5.41, 4.48, 33.8], [-3.86, 0.83, 32.95], [-5.41, 3.2, 32.31], [-3.88, 2.12, 31.5], [-5.41, 1.4, 30.62], [-6.95, 3.82, 48.46], [-8.49, 4.41, 47.49], [-6.95, 0.87, 46.64], [-8.49, 3.11, 46.05], [-6.95, 2.17, 45.17], [-8.49, 1.25, 44.29], [-6.95, 3.56, 43.78], [-8.49, 4.47, 42.89], [-6.95, 0.77, 42.0], [-8.49, 3.07, 41.51], [-6.95, 2.17, 40.62], [-8.49, 1.27, 39.73], [-6.95, 3.57, 39.24], [-8.49, 4.47, 38.35], [-6.95, 0.77, 37.46], [-8.49, 3.07, 36.98], [-6.95, 2.17, 36.08], [-8.5, 1.25, 35.2], [-6.95, 3.54, 34.67], [-8.5, 4.48, 33.79], [-6.95, 0.83, 32.97], [-8.49, 3.2, 32.3], [-6.95, 2.11, 31.51], [-8.48, 1.41, 30.6], [-10.04, 3.82, 48.46], [-11.58, 4.41, 47.49], [-10.04, 0.87, 46.64], [-11.58, 3.11, 46.05], [-10.04, 2.17, 45.17], [-11.58, 1.25, 44.29], [-10.04, 3.56, 43.78], [-11.58, 4.47, 42.89], [-10.04, 0.77, 42.0], [-11.58, 3.07, 41.51], [-10.04, 2.17, 40.62], [-11.58, 1.27, 39.73], [-10.04, 3.57, 39.24], [-11.58, 4.47, 38.35], [-10.04, 0.77, 37.46], [-11.58, 3.07, 36.98], [-10.04, 2.17, 36.08], [-11.58, 1.25, 35.2], [-10.04, 3.55, 34.67], [-11.58, 4.48, 33.79], [-10.04, 0.83, 32.94], [-11.58, 3.2, 32.3], [-10.03, 2.12, 31.48], [-11.57, 1.49, 30.54], [-0.78, 3.82, 48.46], [-2.33, 4.41, 47.49], [-0.78, 0.87, 46.64], [-2.33, 3.11, 46.05], [-0.78, 2.17, 45.17], [-2.33, 1.25, 44.29], [-0.78, 3.56, 43.78], [-2.32, 4.47, 42.89], [-0.78, 0.77, 42.0], [-2.32, 3.07, 41.51], [-0.78, 2.17, 40.62], [-2.32, 1.27, 39.73], [-0.78, 3.57, 39.24], [-2.32, 4.47, 38.35], [-0.78, 0.77, 37.46], [-2.32, 3.07, 36.98], [-0.78, 2.17, 36.08], [-2.32, 1.25, 35.2], [-0.78, 3.55, 34.66], [-2.32, 4.48, 33.79], [-0.78, 0.83, 32.92], [-2.33, 3.2, 32.3], [-0.79, 2.13, 31.47], [-2.34, 1.46, 30.57]], "largest_force_eV_per_A": 0.038}, "run_times": ["structure search with the learned potential PET-MAD and D3 (144 atoms): 230 s on 16 vCPUs (AMD EPYC).", "r²SCAN+rVV10 potentials and edges of a bulk crystal in our DFT code, 2 runs (6 to 8 atoms): 3 to 18 s each on 16 vCPUs (AMD EPYC).", "HSE06 band edges of a bulk crystal in our DFT code, 2 runs (6 to 8 atoms): 5 to 15 s each on 16 vCPUs (AMD EPYC, Intel Xeon).", "r²SCAN+rVV10 relaxation of a slab in our DFT code, 3 runs (48 to 144 atoms): 61 to 915 s each on 16 vCPUs (AMD EPYC, Intel Xeon).", "r²SCAN+rVV10 single point of a slab in our DFT code, 3 runs (48 to 144 atoms): 45 to 160 s each on 16 vCPUs (AMD EPYC)."]}